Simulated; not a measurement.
{"series": "Local modes of O_As–v_Al in zinc-blende AlAs, by charge", "what_changes": "the charge", "about": "These values are gathered from the members' own records, and the series may have further members that aren't given here. A pair of members is compared in the methods that have both. The methods disagree on it if two put it in opposite orders, each by more than any stated margin, and it's otherwise too close to tell if one is within that margin. Signs are counted likewise. A percentage is null where the mean size is within the margin. Agreement between methods doesn't show that they're right.", "quantities": [{"quantity": "the harmonic wavenumber of the highest local vibrational mode of the defect's light atoms and their neighbours, in cm⁻¹", "methods_and_checks": ["Plane-wave PAW DFT in VASP, by finite displacements, in cells of 64 to 224 sites. Each method relaxes the defect itself, on one fixed lattice. A mode counts as local only outside the host's phonon bands, so a defect with none may still vibrate faster than one whose mode lies in a gap between them. Another method's value is for the mode that is highest in r²SCAN, though it may not be that method's own highest. It's r²SCAN's value times their ratio, which may be from a smaller cell or fewer k-points. A small v is a vacancy. For modes of heavier atoms, r²SCAN passed a check against 45 measured lines in semiconductors, with none in an oxide. It found no mode for one. Its harmonic values of the rest were 2.0% off on average and 9% at worst, and its changes between defects in one host were 8% off, with the right sign in 269 of the 270 that were over 3%. HSE06 was about 2% off, and PBEsol and RPBE 3 to 4% too low."], "members": [{"member": "-2", "note": "In r²SCAN it lies 15% above the host's phonon bands. The light atom with the largest share is O (74%), which is nearest to Al at 1.93 Å and Al at 1.93 Å.", "r²SCAN": 465.0, "HSE06": 464.0, "PBEsol": 460.0, "RPBE": 454.0}, {"member": "0", "note": "In r²SCAN it lies 17% above the host's phonon bands. The light atom with the largest share is O (75%), which is nearest to Al at 1.92 Å and Al at 1.92 Å. Its spin is undecided.", "r²SCAN": 474.0, "HSE06": 474.0, "PBEsol": 466.0, "RPBE": 464.0}], "agreement": {"margin": 10.0, "all methods": {"on_each_member's_sign": {"agree": 2, "disagree": 0}, "on_each_pair's_order": {"agree": 0, "disagree": 0, "too_close_to_tell": 1}}, "HSE06 against r²SCAN": {"on_each_member's_sign": {"agree": 2, "disagree": 0}, "on_each_pair's_order": {"agree": 0, "disagree": 0, "too_close_to_tell": 1}, "mean_difference": -0.5, "mean_absolute_difference_as_percent_of_the_mean_size": 0.1, "mean_absolute_difference_in_changes_between_members_as_percent_of_their_mean_size": null}, "PBEsol against r²SCAN": {"on_each_member's_sign": {"agree": 2, "disagree": 0}, "on_each_pair's_order": {"agree": 0, "disagree": 0, "too_close_to_tell": 1}, "mean_difference": -6.5, "mean_absolute_difference_as_percent_of_the_mean_size": 1.4, "mean_absolute_difference_in_changes_between_members_as_percent_of_their_mean_size": null}, "RPBE against r²SCAN": {"on_each_member's_sign": {"agree": 2, "disagree": 0}, "on_each_pair's_order": {"agree": 0, "disagree": 0, "too_close_to_tell": 1}, "mean_difference": -10.5, "mean_absolute_difference_as_percent_of_the_mean_size": 2.2, "mean_absolute_difference_in_changes_between_members_as_percent_of_their_mean_size": null}}}]}